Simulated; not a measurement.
{"formula": "Tl4MgCl6", "space_group": "R-3c", "property": "Bader charges", "method": {"name": "r²SCAN+rVV10, with Bader's analysis of the density", "program": "our DFT code", "known_error": "In our tests on over 100 crystals, our DFT code's and VASP's mean charges of an element differed by 0.01 e in the median, and by about 0.3 e at most, in perchlorates, where our DFT code's match a calculation with all the electrons."}, "notes": ["A Bader charge is not an oxidation state: in a salt it's usually smaller, and in an alloy it also counts how the atoms share the space.", "Our own script averages the atoms' charges, and gives any maximum of the density on a bond between two like atoms of a non-metal or metalloid to those atoms.", "The values leave out spin–orbit coupling.", "The remaining notes are on the crystal's structure and ground state.", "Without spin–orbit coupling, the gap in r²SCAN+rVV10 of a halide of Tl or Pb is typically about 10% too narrow.", "With spin–orbit coupling a gap in r²SCAN+rVV10 is usually too narrow, so it needn't be nearer the real one than the gap without."], "structure": {"cell": {"a": 11.93, "c": 15.256}, "sites": [["Tl", "6a", 0, 0, 0.25], ["Tl", "18e", 0.3719, 0, 0.25], ["Mg", "6b", 0, 0, 0], ["Cl", "36f", 0.0254, 0.1842, 0.4044]], "relaxed_in": "r²SCAN+rVV10", "starting_structure": "a guess, made by putting other elements into another crystal's structure, and relaxing or resizing it with learned potentials"}, "values": {"mean_charges_e": {"Tl": 0.75, "Mg": 1.74, "Cl": -0.79}, "mean_basin_volumes_Å3": {"Tl": 31.5, "Mg": 5.5, "Cl": 30.1}}, "ground_state": {"method": "r²SCAN+rVV10", "program": "our DFT code", "energy_above_hull_meV_per_atom": 18, "magnetic_order": "none"}, "run_times": {"this_property": ["Our DFT code, r²SCAN+rVV10 single point with Bader charges (22 atoms, 80 k-points): 21 s on 16 vCPUs (Intel Xeon)."]}}